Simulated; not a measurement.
{"series": "Adsorption of CF4 on metals with adsorbed O", "what_changes": "the metal, with its usual cover of O", "about": "These values are gathered from the members' own records, and the series may have further members that aren't given here. A pair of members is compared in the methods that have both. The methods disagree on it if two put it in opposite orders, each by more than any stated margin, and it's otherwise too close to tell if one is within that margin. Signs are counted likewise. A percentage is null where the mean size is within the margin. Agreement between methods doesn't show that they're right.", "quantities": [{"quantity": "adsorption energy, in eV", "methods_and_checks": ["Plane-wave PAW DFT, with one adsorbate in a periodic slab's cell. A learned potential proposed the poses, r²SCAN+rVV10 relaxed the best, and the other functionals took its lowest structure, which they relaxed again on metals and left as it was elsewhere, so another form may be lower in them. Each value is for the lowest structure found in which the adsorbate stays whole, counted from the clean slab and the free adsorbate, and is negative for binding. A member that reacted in every start, or in effect in its lowest structure, is missing. Reactions weren't searched for and no barrier was calculated, so a member with no remark on a lower product may be only metastable too. Members can also differ in their cell, as each one's coverage shows, and unlike surfaces in their slab's thickness and in how fully they're ended."], "members": [{"member": "Mo(110), with half a layer of O in threefold hollows (2×1)", "note": "0.9 per nm²; no bond to the surface; its class is unchecked against measurements", "r²SCAN+rVV10": -0.27, "rev-vdW-DF2": -0.18, "vdW-DF2": -0.21}, {"member": "Ru(0001), with a quarter layer of O in hcp hollows (2×2)", "note": "1.0 per nm²; F partly bonded to the surface's Ru at 2.69 Å; its class is unchecked against measurements", "r²SCAN+rVV10": -0.32, "rev-vdW-DF2": -0.19, "vdW-DF2": -0.21}, {"member": "W(110), with half a layer of O in threefold hollows (2×1)", "note": "0.9 per nm²; no bond to the surface; its class is unchecked against measurements", "r²SCAN+rVV10": -0.26, "rev-vdW-DF2": -0.17, "vdW-DF2": -0.2}, {"member": "Ir(111), with a quarter layer of O in fcc hollows (2×2)", "note": "1.0 per nm²; no bond to the surface; its class is unchecked against measurements", "r²SCAN+rVV10": -0.3, "rev-vdW-DF2": -0.19, "vdW-DF2": -0.21}], "agreement": {"margin": 0.05, "all methods": {"on_each_member's_sign": {"agree": 4, "disagree": 0}, "on_each_pair's_order": {"agree": 0, "disagree": 0, "too_close_to_tell": 6}}, "rev-vdW-DF2 against r²SCAN+rVV10": {"on_each_member's_sign": {"agree": 4, "disagree": 0}, "on_each_pair's_order": {"agree": 0, "disagree": 0, "too_close_to_tell": 6}, "mean_difference": 0.105, "mean_absolute_difference_as_percent_of_the_mean_size": 36.5, "mean_absolute_difference_in_changes_between_members_as_percent_of_their_mean_size": null}, "vdW-DF2 against r²SCAN+rVV10": {"on_each_member's_sign": {"agree": 4, "disagree": 0}, "on_each_pair's_order": {"agree": 0, "disagree": 0, "too_close_to_tell": 6}, "mean_difference": 0.08, "mean_absolute_difference_as_percent_of_the_mean_size": 27.8, "mean_absolute_difference_in_changes_between_members_as_percent_of_their_mean_size": null}}}]}